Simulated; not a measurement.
{"formula": "La4Ga3", "space_group": "R-3", "property": "orbital make-up of the electronic states", "method": {"name": "r²SCAN, with Löwdin's projections of the states", "program": "our DFT code", "known_error": "In our tests on 61 crystals, our DFT code and VASP agreed within 0.05 eV on a centre and 1 point on a share nine times in ten, but another choice of orbitals often changes a share by 10 to 60% of itself, and typically moves a centre by 0.1 eV, or by 0.3 for an early metal's d and 0.7 for a metal's p."}, "notes": ["Our DFT code projects the states on free atoms' orbitals, made orthogonal by Löwdin's method, and our own script averages over energy, so counts and shares are approximate.", "A shell's centre is the mean energy of the middle 80% of its filled states, over all its element's atoms, and its marks are the means around their 10% and 90% points. Its count includes its share of the bonds, so a formally empty shell has one too.", "Energies are from the Fermi level, and states are counted down to −12 eV, or −17 for La 5d, Ga 4s and Ga 4p. A shell may have gaps between its marks, so its centre is a mean and needn't be a level. Weight in a distant band can pull a mark far out, and the centre too.", "Densities of states are of both spins, and are converged to about 5%, except beside narrow peaks and in dips. Those at the Fermi level are averaged over about 0.1 eV, so beside a steep edge they take in its tail.", "The rest of the states lies in shells that aren't named, such as most elements' outer s, or in no orbital, as between the atoms. Most metals' empty p shells aren't projected on, so their neighbours' counts and shares take in part of that weight.", "The d shell of La is wide enough to take in part of the neighbours' states, so its weight in the filled states and at the Fermi level can be too high.", "The f shell of La is empty in the free atom, so its count is mixed in from other states, and its weight in the filled states and at the Fermi level depends much on the projection."], "values": {"filled_shells": {"La 5d": {"electrons_per_atom": 2.2, "centre_eV": -1.65, "lower_mark_eV": -5.7, "upper_mark_eV": -0.3}, "La 4f": {"electrons_per_atom": 0.2, "centre_eV": -0.83, "lower_mark_eV": -3.3, "upper_mark_eV": -0.1}, "Ga 4s": {"electrons_per_atom": 1.2, "centre_eV": -5.76, "lower_mark_eV": -6.3, "upper_mark_eV": -4.6}, "Ga 4p": {"electrons_per_atom": 2.0, "centre_eV": -1.28, "lower_mark_eV": -2.7, "upper_mark_eV": -0.3}}, "states_at_the_fermi_level_per_eV_per_atom": 0.98, "mean_states_per_eV_per_atom_in_ranges_from_the_fermi_level": {"−1.5 to 0 eV": 0.92, "−0.3 to 0 eV": 0.92, "0 to 0.3 eV": 0.99, "0 to 1.5 eV": 1.04}, "shares_at_the_fermi_level_percent": {"La 5d": 54, "Ga 4p": 31, "La 4f": 8, "Ga 4s": 1, "the rest": 5}, "states_at_the_fermi_level_per_eV_per_atom_of_its_element": {"La 5d": 0.92, "La 4f": 0.14, "Ga 4s": 0.031, "Ga 4p": 0.72}}, "structure": {"cell": {"a": 14.131, "c": 6.791}, "sites": [["La", "3a", 0, 0, 0], ["La", "3b", 0, 0, 0.5], ["La", "18f", 0.0635, 0.2688, 0.1791], ["Ga", "18f", 0.0514, 0.2184, 0.7184]], "relaxed_in": "r²SCAN", "starting_structure": "a guess, made by putting other elements into a known structure and scaling its cell"}, "ground_state": {"method": "r²SCAN", "program": "our DFT code", "energy_above_hull_meV_per_atom": 84, "magnetic_order": "none"}, "notes_on_the_results": {"notes": ["Within 1.5 eV of the Fermi level the density of states, per eV and atom and averaged over about 0.1 eV, is highest (1.46) at +1.40 eV. Within 1.5 eV of the Fermi level it is lowest (0.63) at −0.85 eV."]}, "run_times": {"this_property": ["Our DFT code, r²SCAN single point with density of states (14 atoms, 6×6×6 k-mesh, 11×11×11 k-mesh for the density of states): 69 s on 16 vCPUs (AMD EPYC)."]}}